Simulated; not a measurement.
{"material": "Fddd Sc₂Se₃(001) on F-43m ZnSe(110)", "family": "junctions of semiconductors and insulators", "design": {"substrate": "ZnSe", "film": "Sc2Se3", "fit": 1}, "method": "One abrupt interface between two stoichiometric slabs in vacuum, at 0 K, with the film strained to the substrate. Indices are on the axes of each space group's standard setting. Each crystal was relaxed beforehand in r²SCAN+rVV10 in VASP. The learned potential PET-MAD ranked its faces and endings, and with D3 chose the arrangement, and but for magnetic metals and some other magnets set the film's thinning and inner displacements and each slab's far face, which DFT holds as they are. r²SCAN+rVV10 in our DFT code (PAW, 480 eV, dipole correction) relaxed up to 6 Å on each side of the interface, and the same atoms of each slab alone, for up to three pairs of endings. The values are those of the pair with the highest work of separation less the cost of its two cuts, which is the potential's less what the bare slabs gain in DFT. Band edges are those of the unstrained bulk crystals in HSE06, plus any spin–orbit shift from r²SCAN in VASP, lined up by the atoms' potentials in each slab's middle, and followed to the interface along any field there.", "check_against_measurements": {"summary": "The valence offsets were compared with published measurements on 103 pairs, whatever face was measured, and the conduction offsets on 40, many of them derived from measured gaps. They were 0.91 and 0.93 eV off (root mean square). Half of the valence offsets were within 0.38 eV, but 19 missed by over 1 eV, and the worst by 3.9 eV. Sorted afterwards, those with a face that is said to be made neutral by a partly filled plane, or with a warning of a field, did no better than predicting no change, and those with a gap of over 6 eV were about 1.2 eV off. The work and the dipole are unchecked. About a fifth of the library was added after this comparison: most of its magnets, ordered alloys and semimetals, every crystal of over 24 atoms, and those with Pr, Nd or a noble gas.", "properties": {"valence offset": {"bar": "missed, with a mean error in a change of 0.92 eV, against a bar of 0.35 and 1.76 for predicting no change", "least_change_taken_as_resolved": "0.95 eV"}, "conduction offset": {"bar": "missed, with a mean error in a change of 0.70 eV, against a bar of 0.35 and 1.42 for predicting no change", "least_change_taken_as_resolved": "0.95 eV"}}}, "known_limit": "Our DFT code often warns that a k-mesh, which is shifted off Γ, lacks the crystal's symmetry. For 107 bulk crystals with that warning, the HSE06 gaps were within 0.1 eV of VASP's. Its effect on the slabs is untested.", "warnings": ["Nothing tests how far the two crystals would react in time, or whether this interface could be grown. Other faces, endings or oxygen contents can give very different values."], "substrate": {"formula": "ZnSe", "space_group": "F-43m", "lattice_lengths_A": [5.645, 5.645, 5.645], "face": "(110)", "cells_in_the_ending": 1, "outer_planes_before_relaxing": "ZnSe, ZnSe at 2.0 Å", "on_the_relaxed_bare_face": "each element's outermost atom lies at a depth of 0.0 Å for Se and 0.6 Å for Zn", "hse06_gap_eV": 2.34, "r2scan_rvv10_gap_without_spin_orbit_coupling_eV": 1.87, "spin_orbit_coupling_included": true, "bare_ionisation_energy_eV": 6.18, "bare_electron_affinity_eV": 3.84}, "film": {"formula": "Sc2Se3", "space_group": "Fddd", "lattice_lengths_A": [7.689, 10.84, 23.003], "face": "(001)", "cells_in_the_ending": 1, "outer_planes_before_relaxing": "ScSe₂, Sc₂Se₂ at 1.9 Å", "on_the_relaxed_bare_face": "each element's outermost atom lies at a depth of 0.0 Å for Se and 0.3 Å for Sc", "note": "The lattice lengths are the unstrained crystal's, and the bare levels the strained film's.", "hse06_gap_eV": 1.25, "r2scan_rvv10_gap_without_spin_orbit_coupling_eV": 0.9, "spin_orbit_coupling_included": true, "bare_ionisation_energy_eV": 5.57, "bare_electron_affinity_eV": 4.32}, "fit": "1 cell of Sc₂Se₃(001) on 2 of ZnSe(110), with [1-10] along [1-1-2], in 45.1 Å² and 80 atoms; the film is strained by +4.1% and +3.8% in the plane and −1.6% along its normal", "values": {"valence_offset_eV": 0.23, "conduction_offset_eV": -0.86, "work_of_separation_J_per_m2": 0.96, "shortest_distance_across_A": 2.45, "interface_dipole_eV": -0.38, "alignment": "straddling (type I), with the lower conduction edge in Sc₂Se₃ and the higher valence edge in Sc₂Se₃"}, "standard_errors": {}, "definitions": {"valence_offset_eV": "The film's valence edge less the substrate's.", "conduction_offset_eV": "The film's conduction edge less the substrate's.", "work_of_separation_J_per_m2": "The energy to part the interface into two relaxed slabs, with the film still strained.", "shortest_distance_across_A": "The shortest distance between an atom of the substrate and one of the film.", "interface_dipole_eV": "How far joining raises the film's levels against the substrate's, from where a common vacuum level puts them."}, "search": ["the learned potential PET-MAD, with D3's dispersion, relaxed 32 placings, and has a work of separation of 1.01 J/m² for this one", "ZnSe ends, before relaxing and in one cell of its face, in ZnSe, ZnSe at 2.0 Å", "Sc₂Se₃ ends, before relaxing and in one cell of its face, in ScSe₂, Sc₂Se₂ at 1.9 Å"], "other_endings": [], "bonding": "shortest distance across 2.45 Å (Se–Zn, the film's atom first); contacts within 1.17 times their covalent radii and 0.7 Å of both atoms' shortest: Se–Zn 4.4 per nm² at 2.45–2.54 Å, Sc–Se 4.4 per nm² at 2.80 Å, Sc–Zn 2.2 per nm² at 2.95 Å", "structure": {"cell_A": [[3.991, 5.645, 0.0], [-3.991, 5.645, 0.0], [0.0, 0.0, 56.0]], "symbols": "Zn Se Zn Se Zn Se Zn Se Zn Se Zn Se Zn Se Zn Se Zn Se Zn Se Zn Se Zn Se Zn Se Zn Se Zn Se Zn Se Zn Se Zn Se Zn Se Zn Se Sc Se Se Sc Se Se Sc Se Se Sc Sc Se Se Sc Se Se Sc Se Se Sc Sc Se Se Sc Se Se Sc Se Se Sc Sc Se Se Sc Se Se Sc Se Se Sc", "substrate_atoms": 40, "positions_from_the_learned_potential_A": [[1.99, 3.24, 8.23], [-0.0, 10.0, 7.6], [0.0, 11.28, 9.67], [-2.0, 7.05, 9.77], [2.0, 2.83, 11.77], [0.0, 4.25, 11.72], [0.0, 0.0, 13.74], [-2.0, 7.06, 13.74], [2.0, 2.82, 15.73], [0.0, 4.23, 15.73], [0.0, 0.0, 17.73], [-2.0, 7.06, 17.73], [2.0, 2.82, 19.72], [0.0, 4.23, 19.72], [-3.99, 5.64, 21.7], [-2.01, 7.06, 21.72], [1.93, 2.81, 23.73], [0.0, 4.32, 23.75], [-0.01, 11.25, 25.44], [-2.06, 7.12, 25.76], [-2.0, 3.24, 8.23], [-0.0, 4.36, 7.6], [0.0, 5.63, 9.67], [2.0, 7.05, 9.77], [-1.99, 2.83, 11.77], [0.0, 9.9, 11.72], [0.0, 5.64, 13.74], [2.0, 7.06, 13.74], [2.0, 8.47, 15.73], [-0.0, 9.88, 15.73], [0.0, 5.64, 17.73], [2.0, 7.06, 17.73], [2.0, 8.47, 19.72], [-0.0, 9.88, 19.72], [0.0, 5.66, 21.71], [2.01, 7.06, 21.72], [-1.92, 2.82, 23.73], [0.0, 9.77, 23.61], [0.01, 5.78, 25.74], [2.07, 7.14, 25.76], [2.0, 4.53, 48.05], [2.02, 7.11, 48.4], [-2.0, 7.6, 48.4], [0.01, 7.35, 46.62], [-0.0, 4.5, 46.46], [0.02, 10.2, 46.46], [0.01, 1.71, 46.59], [-1.93, 7.45, 44.69], [1.95, 7.26, 44.69], [2.01, 4.53, 44.58], [0.01, 7.35, 42.74], [-0.06, 10.1, 42.71], [0.07, 4.6, 42.71], [-1.99, 4.53, 40.93], [1.94, 7.35, 40.87], [-1.92, 7.35, 40.88], [2.0, 4.53, 40.82], [-0.06, 4.61, 39.04], [0.07, 10.1, 39.04], [0.01, 7.35, 39.0], [-1.98, 4.53, 37.09], [-1.93, 7.28, 37.06], [1.94, 7.43, 37.06], [0.01, 1.71, 35.27], [0.08, 10.17, 35.22], [-0.05, 4.53, 35.22], [0.01, 7.35, 35.17], [2.07, 7.43, 33.38], [-2.05, 7.28, 33.38], [-1.98, 4.53, 33.35], [0.01, 1.71, 31.45], [-0.04, 4.45, 31.41], [0.06, 10.26, 31.41], [2.02, 4.57, 29.59], [-2.04, 7.38, 29.6], [2.05, 7.33, 29.6], [-2.0, 4.57, 29.54], [-0.01, 10.22, 27.75], [0.02, 4.4, 27.77], [0.0, 1.7, 27.78]], "relaxed_positions_A": [[1.99, 3.24, 8.23], [-0.0, 10.0, 7.6], [0.0, 11.28, 9.67], [-2.0, 7.05, 9.77], [2.0, 2.83, 11.77], [0.0, 4.25, 11.72], [0.0, 0.0, 13.74], [-2.0, 7.06, 13.74], [2.0, 2.82, 15.73], [0.0, 4.23, 15.73], [0.0, 0.0, 17.73], [-2.0, 7.06, 17.73], [2.0, 2.82, 19.72], [0.0, 4.23, 19.72], [-3.99, 5.64, 21.7], [-2.01, 7.06, 21.72], [1.92, 2.81, 23.74], [0.0, 4.32, 23.75], [-0.01, 11.24, 25.43], [-2.07, 7.11, 25.76], [-2.0, 3.24, 8.23], [-0.0, 4.36, 7.6], [0.0, 5.63, 9.67], [2.0, 7.05, 9.77], [-1.99, 2.83, 11.77], [0.0, 9.9, 11.72], [0.0, 5.64, 13.74], [2.0, 7.06, 13.74], [2.0, 8.47, 15.73], [0.0, 9.88, 15.73], [0.0, 5.64, 17.73], [2.0, 7.06, 17.73], [2.0, 8.47, 19.72], [0.0, 9.88, 19.72], [0.0, 5.66, 21.71], [2.01, 7.06, 21.72], [-1.91, 2.81, 23.74], [-0.0, 9.76, 23.61], [0.01, 5.78, 25.75], [2.07, 7.13, 25.76], [2.0, 4.54, 48.06], [2.02, 7.12, 48.42], [-2.0, 7.6, 48.41], [0.01, 7.36, 46.63], [-0.0, 4.51, 46.47], [0.02, 10.21, 46.47], [0.01, 1.72, 46.6], [-1.93, 7.46, 44.7], [1.95, 7.27, 44.7], [2.01, 4.54, 44.59], [0.01, 7.36, 42.76], [-0.06, 10.11, 42.72], [0.07, 4.61, 42.73], [-1.99, 4.54, 40.94], [1.94, 7.36, 40.89], [-1.92, 7.36, 40.89], [2.0, 4.54, 40.84], [-0.06, 4.62, 39.05], [0.07, 10.11, 39.05], [0.01, 7.36, 39.01], [-1.98, 4.54, 37.1], [-1.93, 7.29, 37.07], [1.94, 7.44, 37.07], [0.01, 1.72, 35.28], [0.08, 10.18, 35.23], [-0.05, 4.54, 35.23], [0.01, 7.36, 35.18], [2.07, 7.44, 33.39], [-2.05, 7.29, 33.39], [-1.98, 4.54, 33.36], [0.01, 1.73, 31.47], [-0.05, 4.45, 31.42], [0.06, 10.28, 31.43], [2.02, 4.58, 29.61], [-2.05, 7.39, 29.6], [2.06, 7.34, 29.6], [-2.0, 4.58, 29.55], [-0.01, 10.24, 27.76], [0.03, 4.41, 27.78], [0.0, 1.72, 27.79]], "largest_force_eV_per_A": 0.014}, "run_times": ["structure search with the learned potential PET-MAD and D3 (80 atoms): 102 s on 16 vCPUs (AMD EPYC).", "r²SCAN+rVV10 potentials and edges of a bulk crystal in our DFT code, 2 runs (2 to 20 atoms): 5 to 9 s each on 16 vCPUs (AMD EPYC, Intel Xeon).", "HSE06 band edges of a bulk crystal in our DFT code (2 atoms): 6 s on 16 vCPUs (AMD EPYC).", "HSE06 band edges of a bulk crystal in our DFT code (20 atoms): 35 s on 60 vCPUs (AMD EPYC).", "r²SCAN+rVV10 relaxation of a slab in our DFT code, 3 runs (40 to 80 atoms): 29 to 275 s each on 16 vCPUs (AMD EPYC, Intel Xeon).", "r²SCAN+rVV10 single point of a slab in our DFT code, 3 runs (40 to 80 atoms): 27 to 133 s each on 16 vCPUs (AMD EPYC, Intel Xeon)."]}